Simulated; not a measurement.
{"series": "Ordered monolayers: R = 1H,1H,2H,2H-perfluorodecyl; Si(111), with one OH on each top Si atom; 2.23 molecules per nm²", "what_changes": "the head", "about": "These values are gathered from the members' own records, and the series may have further members that aren't given here. A pair of members is compared in the methods that have both. The methods disagree on it if two put it in opposite orders, each by more than any stated margin, and it's otherwise too close to tell if one is within that margin. Signs are counted likewise. A percentage is null where the mean size is within the margin. Agreement between methods doesn't show that they're right.", "quantities": [{"quantity": "the energy of the equation, per molecule, in eV", "methods_and_checks": ["Plane-wave PAW DFT in VASP 6.6.1, at 0 K with no vibrations. rev-vdW-DF2 relaxed the structures, and r²SCAN+rVV10, optB88-vdW and BEEF-vdW are single points on those. These calculations missed our marks against measured monolayers, as their changes of work function are off by 69 to 87%, mostly too negative, and their energies are unchecked. A second, harder search of 55 random layers found a packing over 0.1 eV lower for 3 of them, by up to 0.3 eV (16%). It moved their changes of work function, which depend strongly on the packing, by about 0.14 eV (12%) on average, and by up to 1.6 eV."], "members": [{"member": "O–H* + R–Si(OH)₃ → O–Si(OH)₂R* + H₂O", "rev-vdW-DF2": -1.68, "r²SCAN+rVV10": -1.78, "optB88-vdW": -2.16, "BEEF-vdW": -1.51}, {"member": "O–H* + R–SiMe₂(NMe₂) → O–SiMe₂R* + HNMe₂", "rev-vdW-DF2": -1.42, "r²SCAN+rVV10": -1.59, "optB88-vdW": -1.95, "BEEF-vdW": -1.5}], "agreement": {"margin": 0.1, "all methods": {"on_each_member's_sign": {"agree": 2, "disagree": 0}, "on_each_pair's_order": {"agree": 0, "disagree": 0, "too_close_to_tell": 1}}, "r²SCAN+rVV10 against rev-vdW-DF2": {"on_each_member's_sign": {"agree": 2, "disagree": 0}, "on_each_pair's_order": {"agree": 1, "disagree": 0}, "mean_difference": -0.135, "mean_absolute_difference_as_percent_of_the_mean_size": 8.7, "mean_absolute_difference_in_changes_between_members_as_percent_of_their_mean_size": 26.9}, "optB88-vdW against rev-vdW-DF2": {"on_each_member's_sign": {"agree": 2, "disagree": 0}, "on_each_pair's_order": {"agree": 1, "disagree": 0}, "mean_difference": -0.505, "mean_absolute_difference_as_percent_of_the_mean_size": 32.6, "mean_absolute_difference_in_changes_between_members_as_percent_of_their_mean_size": 19.2}, "BEEF-vdW against rev-vdW-DF2": {"on_each_member's_sign": {"agree": 2, "disagree": 0}, "on_each_pair's_order": {"agree": 0, "disagree": 0, "too_close_to_tell": 1}, "mean_difference": 0.045, "mean_absolute_difference_as_percent_of_the_mean_size": 8.1, "mean_absolute_difference_in_changes_between_members_as_percent_of_their_mean_size": 96.2}}}, {"quantity": "the change of work function, in eV", "methods_and_checks": ["Plane-wave PAW DFT in VASP 6.6.1, at 0 K with no vibrations. rev-vdW-DF2 relaxed the structures, and r²SCAN+rVV10, optB88-vdW and BEEF-vdW are single points on those. These calculations missed our marks against measured monolayers, as their changes of work function are off by 69 to 87%, mostly too negative, and their energies are unchecked. A second, harder search of 55 random layers found a packing over 0.1 eV lower for 3 of them, by up to 0.3 eV (16%). It moved their changes of work function, which depend strongly on the packing, by about 0.14 eV (12%) on average, and by up to 1.6 eV."], "members": [{"member": "O–H* + R–Si(OH)₃ → O–Si(OH)₂R* + H₂O", "rev-vdW-DF2": 0.55, "r²SCAN+rVV10": 0.58, "optB88-vdW": 0.55, "BEEF-vdW": 0.53}, {"member": "O–H* + R–SiMe₂(NMe₂) → O–SiMe₂R* + HNMe₂", "rev-vdW-DF2": 0.49, "r²SCAN+rVV10": 0.53, "optB88-vdW": 0.49, "BEEF-vdW": 0.47}], "agreement": {"margin": 0.3, "all methods": {"on_each_member's_sign": {"agree": 2, "disagree": 0}, "on_each_pair's_order": {"agree": 0, "disagree": 0, "too_close_to_tell": 1}}, "r²SCAN+rVV10 against rev-vdW-DF2": {"on_each_member's_sign": {"agree": 2, "disagree": 0}, "on_each_pair's_order": {"agree": 0, "disagree": 0, "too_close_to_tell": 1}, "mean_difference": 0.035, "mean_absolute_difference_as_percent_of_the_mean_size": 6.7, "mean_absolute_difference_in_changes_between_members_as_percent_of_their_mean_size": null}, "optB88-vdW against rev-vdW-DF2": {"on_each_member's_sign": {"agree": 2, "disagree": 0}, "on_each_pair's_order": {"agree": 0, "disagree": 0, "too_close_to_tell": 1}, "mean_difference": 0.0, "mean_absolute_difference_as_percent_of_the_mean_size": 0.0, "mean_absolute_difference_in_changes_between_members_as_percent_of_their_mean_size": null}, "BEEF-vdW against rev-vdW-DF2": {"on_each_member's_sign": {"agree": 2, "disagree": 0}, "on_each_pair's_order": {"agree": 0, "disagree": 0, "too_close_to_tell": 1}, "mean_difference": -0.02, "mean_absolute_difference_as_percent_of_the_mean_size": 3.8, "mean_absolute_difference_in_changes_between_members_as_percent_of_their_mean_size": null}}}]}